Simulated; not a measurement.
{"reaction": "Al(CH3)2Cl + AlH3 → AlH(CH3)2 + AlH2Cl", "what": "Exchange of ligands in the gas: Cl on Al changes places with H on the Al of AlH3.", "about": "One reaction of two uncharged molecules in the gas. The first is a precursor for atomic layer or chemical vapour deposition, a fragment of one or the product of its earlier exchanges, and the other a co-reactant, etchant, by-product or radical that it may meet. Such reactions run where doses overlap, and are only analogues of those on a surface. The reaction was listed by rule, so the same pair may react faster in another way, and its molecules may never have been made. Each is taken as a monomer, though some, such as BH3 and many of Al's, dimerise. Formulas show which atoms are joined, and no multiple bonds.", "method": {"program": "PySCF 2.15.1, in Gaussian basis sets with density fitting. Elements beyond Kr have scalar-relativistic core potentials, and lighter ones no relativity.", "search": "The learned potential OrbMol-v2 searched each molecule's shapes, conformers and spins. It sought the path from random guesses with the bonds half made, and by drawing the free molecules together, and followed each saddle down on both sides. Isomers of one complex are taken to interconvert freely.", "structures": "The lowest few forms of each molecule and the lowest path's saddles were relaxed in ωB97X-D3(BJ), in def2-TZVP with def2-SVP on C and H. So were that path's intermediates, and the reactants' complex and the deepest one where the potential binds them by over 34 kJ/mol, in one whole spin. That functional also gave the harmonic vibrations (by finite differences), the dipoles, the Mayer bond orders and the Hirshfeld charges, whose free atoms are spherical, spin-restricted Hartree–Fock ones.", "energies": "Single points on those structures in def2-TZVPD, with no counterpoise correction. ωB97M-V is the main method, and each molecule has the spin that is lowest in it. Open shells are unrestricted, and so is a singlet saddle, pair's complex or molecule with a partly filled d shell, where ωB97X-D3(BJ) finds that lower. Those states were tested for stability only in that functional, from which the others start. The d⁰ molecules of Cr, Ru and Os were tested too, unless a doubt says otherwise, but are taken as open shells only where all four functionals prefer that by 8 kJ/mol or more, since exact exchange favours it. Other singlet molecules are restricted and untested. r²SCAN has no exact exchange, and usually puts barriers too low. Spin–orbit coupling is left out, but for the levels of free O, OH and halogen atoms, which are from separate first-order PBE0 runs in our DFT code.", "CCSD(T)": "On restricted Hartree–Fock orbitals with a frozen core, in def2-TZVPP, plus MP2's change on going to def2-QZVPP. It isn't extrapolated to a complete basis. Transition metals' outer s and p shells, and the d shells of Ga to Br and In to I, are correlated in these valence bases with no counterpoise correction, which overbinds their saddles and complexes (by up to 26 kJ/mol, or 39%, in a few tests in MP2).", "thermal_terms": "Ideal gases at 1 bar, of rigid rotors with unscaled harmonic vibrations, each in one conformer. The entropy of modes under about 100 cm⁻¹ is damped by Grimme's formula. All the methods share these terms.", "rates": "Transition-state theory from the free reactants over each saddle, with Eckart's tunnelling. That is in series with their meeting, as hard spheres 5 Å across, and with the products' parting, by detailed balance with such a meeting (or for a single product, with its falling apart at kT/h). They're forward rates, in the limit of high pressure, with any complex in a steady state. An error of 10 kJ/mol changes one eightfold at 300 °C. The shared entropies' error can be tenfold too, and isn't in the spread."}, "known_errors": ["Against measurements on small molecules, ωB97M-V missed three of our five marks. Its reaction enthalpies are off by 7 kJ/mol on average (8%) in 27 cases with no transition metal, which passed, and by 20 (24%) in 14 with one, which missed. Its 16 rates of abstraction are off threefold on average, which passed. Its 12 other rates are off twentyfold, and their changes between like cases by 106%, which missed. The worst are its only two of transition metals: Ti(NMe2)4 with NH3 is ten million times too slow, for no known reason, and Fe(CO)4 with H2, which changes spin, 20,000 times too fast. Its 20 activation energies are off by 7 kJ/mol (42%), which missed. In that order CCSD(T), which lacks that Ti case, is off by 6%, 16%, elevenfold, eightfold and 21%. Four more cases have no calculated rate. Nearly all the rates are of silanes and germanes, and none is of Mo, W, Ru, Rh or Ir, nor of an exchange between centres, a silylation, an addition to an oxo or a transfer of O.", "In 47 random cases with a rate, most of them small, a separate search from other random starts gave one over ten times higher in 1 (2%), by 300,000 times, and over ten times lower in 2.", "DFT refines only the potential's lowest saddle for a stage, unless that fails. "], "molecules": {"Al(CH3)2Cl": {"spin": "singlet", "reacting_bonds": ["Al–Cl 2.11 Å, order 1.14"], "charges_e": ["Al +0.58"], "dipole_D": 2.18, "symmetry_number": 2}, "AlH3": {"spin": "singlet", "reacting_bonds": ["Al–H 1.59 Å, order 0.95"], "charges_e": ["Al +0.49"], "dipole_D": 0.0, "symmetry_number": 6}, "AlH(CH3)2": {"spin": "singlet", "reacting_bonds": ["Al–H 1.59 Å, order 0.94"], "charges_e": ["Al +0.55"], "dipole_D": 0.75, "symmetry_number": 2}, "AlH2Cl": {"spin": "singlet", "reacting_bonds": ["Al–Cl 2.10 Å, order 1.18"], "charges_e": ["Al +0.52"], "dipole_D": 1.3, "symmetry_number": 2}}, "reaction_enthalpy_at_298_K_kJ_mol": {"ωB97M-V": 9.4, "PW6B95-D3(BJ)": 9.0, "PBE0-D3(BJ)": 9.5, "r²SCAN-D4": 9.0, "CCSD(T)": 8.8, "range": "0.7 kJ/mol, 8% of their mean size", "signs": "agree"}, "of_which_zero_point_kJ_mol": 1.5, "reaction_entropy_at_298_K_J_mol_K": 13.7, "ωB97M-V_reaction_free_energy_at_1_bar_kJ_mol": {"100 °C": 4.2, "200 °C": 2.7, "300 °C": 1.3, "400 °C": -0.2}, "paths": [{"whole_spin": "singlet", "tries": 64, "path": "The lowest found. A lower one may exist.", "stages": [{"no_barrier": "On the potential the free reactants can fall together into an intermediate with both the old and the new bonds with no barrier. ωB97X-D3(BJ) single points at 24 places on that approach, from +1 to -163 kJ/mol over those molecules in their lowest spins, show none over 4 kJ/mol, though one between two of them wouldn't show, and that functional and basis tend to bind more than ωB97M-V does."}, {"no_barrier": "On the potential the free products can fall together into an intermediate with both the old and the new bonds with no barrier. ωB97X-D3(BJ) single points at 21 places on that approach, from +1 to -173 kJ/mol over those molecules in their lowest spins, show none over 4 kJ/mol, though one between two of them wouldn't show, and that functional and basis tend to bind more than ωB97M-V does."}], "lowest_complexes_found": [{"what": "an intermediate with both the old and the new bonds", "enthalpy_over_the_free_reactants_at_298_K_kJ_mol": {"ωB97M-V": -128.9, "PW6B95-D3(BJ)": -137.5, "PBE0-D3(BJ)": -139.0, "r²SCAN-D4": -140.2, "range": "11.3 kJ/mol, 8% of their mean size", "signs": "agree"}, "entropy_at_298_K_J_mol_K": -155.3, "parting": ["Al–Cl 2.31 Å, order 0.59", "Al–H 1.70 Å, order 0.49"], "forming": ["Al–H 1.74 Å, order 0.44", "Al–Cl 2.28 Å, order 0.66"], "other_bonds_between_the_two": ["Al–Al 2.81 Å, order 0.19"], "charge_on_the_first_reactants_atoms_e": 0.05}, {"what": "the products' complex", "enthalpy_over_the_free_reactants_at_298_K_kJ_mol": {"ωB97M-V": -121.8, "PW6B95-D3(BJ)": -133.0, "PBE0-D3(BJ)": -136.0, "r²SCAN-D4": -138.3, "range": "16.5 kJ/mol, 12% of their mean size", "signs": "agree"}, "entropy_at_298_K_J_mol_K": -154.8, "parting": ["Al–Cl 3.95 Å, order 0.00", "Al–H 1.71 Å, order 0.51"], "forming": ["Al–H 1.77 Å, order 0.42", "Al–Cl 2.10 Å, order 1.14"], "other_bonds_between_the_two": ["Al–Al 2.58 Å, order 0.34", "Al–H 1.77 Å, order 0.42"], "charge_on_the_first_reactants_atoms_e": -0.06}, {"what": "the reactants' complex", "enthalpy_over_the_free_reactants_at_298_K_kJ_mol": {"ωB97M-V": -102.7, "PW6B95-D3(BJ)": -111.8, "PBE0-D3(BJ)": -116.1, "r²SCAN-D4": -118.9, "range": "16.2 kJ/mol, 14% of their mean size", "signs": "agree"}, "entropy_at_298_K_J_mol_K": -157.5, "parting": ["Al–Cl 2.11 Å, order 1.15", "Al–H 1.72 Å, order 0.47"], "forming": ["Al–H 1.72 Å, order 0.46", "Al–Cl 3.87 Å, order 0.00"], "other_bonds_between_the_two": ["Al–Al 2.56 Å, order 0.31", "C–Al 2.13 Å, order 0.59"], "charge_on_the_first_reactants_atoms_e": 0.04}]}], "rates": {"no_saddle": "The methods enter only by the reaction's free energy, so their agreement says nothing of the rate's error.", "°C": [100, 200, 300, 400], "log10_rate_constant_cm3_per_molecule_and_s": {"ωB97M-V": [-10.1, -9.8, -9.6, -9.5], "PW6B95-D3(BJ)": [-10.0, -9.8, -9.6, -9.5], "PBE0-D3(BJ)": [-10.1, -9.8, -9.7, -9.5], "r²SCAN-D4": [-10.0, -9.8, -9.6, -9.5], "CCSD(T)": [-10.0, -9.8, -9.6, -9.5], "range": [0.1, 0.0, 0.1, 0.0]}, "ωB97M-V_log10_chance_per_collision": [-0.7, -0.5, -0.4, -0.3], "ωB97M-V_limited_at_300_°C_by": "the products' parting, so this is only a ceiling, and the need to line up can make the real rate far lower"}, "doubts": ["Some of these results are doubtful; see the notes after them."], "notes_on_the_results": {"doubts": ["At 100 °C and 1 bar a complex's free energy in ωB97M-V is 71 kJ/mol under both the free reactants' and the products'. So once collisions have cooled it the pair can be held there, and the products may come far more slowly than this rate, which counts only free reactants."]}, "run_times": ["search over shapes, conformers and spins, with the learned potential OrbMol-v2, 4 runs (4 to 10 atoms): 13 to 28 s each on 4 vCPUs (AMD EPYC, Intel Xeon).", "ωB97X-D3(BJ) relaxations and vibrations, and single points in four functionals, in PySCF, 4 runs (4 to 10 atoms): 15 to 141 s each on 4 vCPUs (AMD EPYC).", "search for a reaction's path, with the learned potential OrbMol-v2 (14 atoms): 311 s on 16 vCPUs (AMD EPYC).", "ωB97X-D3(BJ) single points along a path, in PySCF, 2 runs (14 atoms): 100 to 164 s each on 8 vCPUs (AMD EPYC).", "ωB97X-D3(BJ) relaxation of a complex, its vibrations, and single points in four functionals, in PySCF, 3 runs (14 atoms): 331 to 432 s each on 8 vCPUs (AMD EPYC, Intel Xeon).", "CCSD(T) in a triple-zeta basis, and MP2 in that and a quadruple-zeta one, in PySCF (10 atoms): 167 s on 8 vCPUs (AMD EPYC).", "CCSD(T) in a triple-zeta basis, and MP2 in that and a quadruple-zeta one, in PySCF, 3 runs (4 to 10 atoms): 7 to 158 s each on 4 vCPUs (AMD EPYC)."]}